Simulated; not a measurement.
{"formula": "FrP2IO8", "space_group": "C2/m", "property": "orbital make-up of the electronic states", "method": {"name": "r²SCAN, with Löwdin's projections of the states", "program": "our DFT code", "known_error": "In our tests on 61 crystals, our DFT code and VASP agreed within 0.05 eV on a centre and 1 point on a share nine times in ten, but another choice of orbitals often changes a share by 10 to 60% of itself, and typically moves a centre by 0.1 eV, or by 0.3 for an early metal's d and 0.7 for a metal's p."}, "notes": ["Our DFT code projects the states on free atoms' orbitals, made orthogonal by Löwdin's method, and our own script averages over energy, so counts and shares are approximate.", "A shell's centre is the mean energy of the middle 80% of its filled states, over all its element's atoms, and its marks are the means around their 10% and 90% points. Its count includes its share of the bonds, so a formally empty shell has one too.", "What a shell has below the lowest energy that is counted, as in the 2s bands of N, O and F, is left out, so its count can be short.", "Energies are from the valence-band top, and states are counted down to −12 eV. A shell may have gaps between its marks, so its centre is a mean and needn't be a level. Weight in a distant band can pull a mark far out, and the centre too.", "The shares of the highest filled and the lowest empty state are means over any states that are degenerate with them. Those within 0.3 eV can differ, since a flatter band nearby can outweigh that state.", "The rest of the states lies in shells that aren't named, such as most elements' outer s, or in no orbital, as between the atoms. Most metals' empty p shells aren't projected on, so their neighbours' counts and shares take in part of that weight.", "These states are calculated without spin–orbit coupling, which would split I 5p.", "The remaining notes are on the crystal's structure and ground state.", "Nearly all the compounds of Fr from which the hull is built are copies of like elements' compounds, so a missing competing phase is likelier than usual.", "The gap in r²SCAN is typically 20 to 30% too narrow, by our tests.", "With spin–orbit coupling a gap in r²SCAN is usually too narrow, so it needn't be nearer the real one than the gap without."], "values": {"filled_shells": {"P 3p": {"electrons_per_atom": 1.1, "centre_eV": -5.34, "lower_mark_eV": -8.4, "upper_mark_eV": -2.2}, "I 5p": {"electrons_per_atom": 2.1, "centre_eV": -7.83, "lower_mark_eV": -9.9, "upper_mark_eV": -3.4}, "O 2p": {"electrons_per_atom": 4.9, "centre_eV": -3.28, "lower_mark_eV": -7.4, "upper_mark_eV": -0.9}}, "shares_within_0.3_eV_of_the_valence_band_top_percent": {"O 2p": 83, "the rest": 17}, "shares_within_0.3_eV_of_the_conduction_band_bottom_percent": {"I 5p": 52, "O 2p": 22, "P 3p": 4, "the rest": 21}, "shares_of_the_highest_filled_state_percent": {"O 2p": 83, "the rest": 17}, "shares_of_the_lowest_empty_state_percent": {"I 5p": 52, "O 2p": 22, "P 3p": 3, "the rest": 23}}, "structure": {"cell": {"a": 8.34, "b": 5.359, "c": 9.167, "beta": 96.59}, "sites": [["Fr", "2a", 0, 0, 0], ["P", "4i", 0.3769, 0, 0.6843], ["I", "2c", 0, 0, 0.5], ["O", "4i", 0.248, 0, 0.5458], ["O", "4i", 0.3164, 0, 0.8297], ["O", "8j", 0.0137, 0.2654, 0.334]], "relaxed_in": "r²SCAN", "starting_structure": "a guess, made by putting other elements into another crystal's structure, with its cell estimated from like compounds, by learned potentials and a fit to DFT's volumes"}, "ground_state": {"method": "r²SCAN", "program": "our DFT code", "energy_above_hull_meV_per_atom": 25, "magnetic_order": "none"}, "run_times": {"this_property": ["Our DFT code, r²SCAN single point with density of states (12 atoms, 108 k-points, 1,014-point k-mesh for the density of states): 37 s on 16 vCPUs (Intel Xeon)."]}}